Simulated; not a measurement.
{"formula": "FrP2IO8", "space_group": "C2/m", "property": "band gap", "method": {"name": "HSE06, without phonons or spin–orbit coupling, but for the values that name the coupling", "program": "dft", "known_error": "In our tests on 150 semiconductors to which it gave 1 to 4 eV, HSE06 missed the measured gap by 0.3 eV on average, and was up to about 1 eV too narrow in ionic ones."}, "notes": ["HSE06's band edges were sought on its k-mesh, at points where the ground state's bands lie at or near their edges, and where its own levels pointed to a narrower gap. So a place that symmetry doesn't fix is usually taken from those bands, and is only rough.", "The change that spin–orbit coupling makes to the gap is from HSE06 made self-consistent with it.", "In our tests on 16 gaps under 4 eV, HSE06 with the coupling was 0.2 eV narrower than measured on average, and it can be 1 eV narrower in an ionic crystal.", "Coordinates of k are in the reciprocal axes of the conventional cell.", "The remaining notes are on the crystal's structure and ground state.", "Nearly all the compounds of Fr from which the hull is built are copies of like elements' compounds, so a missing competing phase is likelier than usual."], "structure": {"cell": {"a": 8.34, "b": 5.359, "c": 9.167, "beta": 96.59}, "sites": [["Fr", "2a", 0, 0, 0], ["P", "4i", 0.3769, 0, 0.6843], ["I", "2c", 0, 0, 0.5], ["O", "4i", 0.248, 0, 0.5458], ["O", "4i", 0.3164, 0, 0.8297], ["O", "8j", 0.0137, 0.2654, 0.334]], "relaxed_in": "r²SCAN", "starting_structure": "a guess, made by putting other elements into another crystal's structure, with its cell estimated from like compounds, by learned potentials and a fit to DFT's volumes"}, "values": {"band_gap_eV": 3.63, "gap_type": "indirect", "valence_top_at": "near k = (0, 0.4, 0.5)", "conduction_bottom_at": "zone-boundary point k = (1, 0, −0.5)", "least_direct_gap_eV": 3.9, "least_direct_gap_at": "zone-boundary point k = (0, 0, 0.5)", "band_gap_with_spin_orbit_eV": 3.35, "least_direct_gap_with_spin_orbit_eV": 3.54}, "ground_state": {"method": "r²SCAN", "program": "dft", "energy_above_hull_meV_per_atom": 25, "band_gap_eV": 2.9, "band_gap_with_spin_orbit_eV": 2.64, "magnetic_order": "none"}, "run_times": {"this_property": ["HSE06 single point with band energies, 2 runs (12 atoms): 7 s (18 k-points, bands at 3 k-points) and 23 s (50 k-points, bands at 7 k-points) on 16 vCPUs.", "HSE06+SOC single point with band energies (12 atoms, 18 k-points, bands at 3 k-points): 6.7 min on 32 vCPUs (Intel Xeon).", "Together these used 3.7 vCPU-hours."]}}